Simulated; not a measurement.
{"formula": "Ba4Cu3ScO9", "space_group": "Pm-3n", "property": "phonon spectrum", "method": {"name": "harmonic phonons by finite displacements in r²SCAN", "program": "The DFT code for the forces and phonopy 4.13 for the interpolation, with our own scripts for the force constants and sums", "known_error": "In our tests on crystals that r²SCAN makes metals without moments, the entropy at 298 K was typically 2% from the measured one and at worst 13% too low (13 crystals), the highest optical frequency at Γ, without any longitudinal shift, typically 4% and at worst 14% (14), and the zone's boundary wasn't tested."}, "notes": ["The force constants are from frozen waves at 4 distinct wavevectors, on a superlattice that is at least 15 Å across.", "The electrons are smeared by 0.15 eV, which weakens any anomaly that comes from the Fermi surface.", "The sums over the modes are given whether or not the crystal survives to each temperature, and leave out anharmonicity, thermal expansion and the electrons' part.", "The k-points can move a metal's low modes far: in our tests a denser mesh raised one by half in one metal, and made a large imaginary one real in another.", "An instability that the Fermi surface causes between the calculated wavevectors could be missed, as could a weak one to a uniform strain.", "The Debye temperature is that of a Debye spectrum with the same mean frequency, and can lie far from the usual one, which rests on the sound waves.", "The dispersion's lines are in the reciprocal axes of the conventional cell, and run from Γ up to the wave that doubles the primitive cell. A point with * is interpolated, which is least sure for the lowest branches, and can make a real mode imaginary. Only the lowest and the highest modes are listed, and … stands for the rest."], "caution": "Some of these results are doubtful; see the notes after them.", "values": {"has_imaginary_modes": false, "highest_frequency_cm-1": 713, "optical_frequencies_at_gamma_cm-1": [87, 87, 87, 88, 88, 96, 96, 96, 108, 108, 108, 108, 111, 111, 111, 129, 129, 129, 142, 142, 146, 146, 146, 152, 152, 152, 154, 154, 154, 161, 165, 165, 165, 196, 196, 196, 209, 209, 209, 209, 209, 209, 233, 233, 233, 251, 251, 251, 254, 254, 254, 256, 256, 256, 267, 267, 267, 285, 285, 285, 299, 299, 299, 312, 312, 312, 331, 331, 331, 331, 331, 333, 339, 339, 339, 357, 357, 357, 398, 398, 398, 405, 405, 405, 454, 454, 454, 538, 538, 540, 540, 568, 568, 568, 572, 572, 572, 667, 673], "frequencies_at_zone_boundary_cm-1": {"X": [58, 58, 65, 65, 87, 87, 95, 95, 95, 95, 103, 103, 104, 104, 118, 118, 118, 118, 120, 120, 122, 122, 127, 127, 146, 146, 153, 153, 157, 157, 166, 166, 167, 167, 179, 179, 188, 188, 207, 207, 212, 212, 215, 215, 223, 223, 225, 225, 245, 245, 254, 254, 255, 255, 261, 261, 265, 265, 279, 279, 280, 280, 294, 294, 299, 299, 316, 316, 320, 320, 322, 322, 333, 333, 340, 340, 346, 346, 355, 355, 381, 381, 392, 392, 397, 397, 410, 410, 454, 454, 540, 540, 541, 541, 561, 561, 570, 570, 571, 571, 688, 688], "M": [75, 75, 78, 79, 81, 81, 83, 86, 95, 101, 103, 103, 108, 108, 114, 114, 114, 116, 117, 117, 121, 122, 138, 138, 141, 155, 157, 160, 160, 162, 162, 164, 164, 183, 183, 185, 188, 199, 204, 204, 212, 214, 216, 216, 225, 225, 226, 226, 228, 232, 235, 252, 252, 258, 268, 269, 275, 277, 277, 278, 278, 291, 296, 299, 302, 302, 303, 308, 320, 320, 321, 321, 326, 334, 339, 344, 345, 345, 352, 353, 376, 377, 377, 390, 400, 400, 407, 411, 419, 455, 536, 538, 542, 542, 552, 552, 571, 571, 574, 574, 702, 702], "R": [91, 91, 91, 91, 91, 91, 94, 94, 94, 94, 106, 106, 106, 106, 106, 106, 110, 110, 110, 110, 110, 110, 134, 134, 158, 158, 158, 158, 158, 158, 184, 184, 184, 184, 184, 184, 198, 198, 198, 198, 219, 219, 219, 219, 219, 219, 225, 225, 228, 228, 228, 228, 228, 228, 285, 285, 285, 285, 285, 285, 296, 296, 296, 296, 296, 296, 304, 304, 304, 304, 332, 332, 332, 332, 332, 332, 343, 343, 366, 366, 366, 366, 366, 366, 412, 412, 412, 412, 412, 412, 540, 540, 540, 540, 540, 540, 574, 574, 574, 574, 713, 713]}, "dispersion_cm-1": {"(ζ, 0, 0)": {"ζ = 0": [0, 0, 0, 87, 87, 87, 87, 87, 96, 96, 96, 108, 108, 108, 108, 111, 111, 111, 129, 129, 129, 142, 142, 146, 146, 146, 152, 152, 152, 154, 154, 154, 161, 165, 165, 165, 196, 196, 196, "…", 540, 540, 568, 568, 568, 572, 572, 572, 667, 673], "ζ = 1/4*": [32, 32, 59, 82, 82, 87, 87, 91, 94, 94, 96, 106, 106, 110, 111, 113, 113, 116, 126, 126, 126, "…", 566, 569, 569, 572, 572, 679, 680], "ζ = 1/2": [58, 58, 65, 65, 87, 87, 95, 95, 95, 95, 103, 103, 104, 104, 117, 117, 118, 118, 120, 120, 122, 122, 127, 127, 146, 146, 153, 153, 157, 157, "…", 541, 541, 561, 561, 570, 570, 571, 571, 688, 688]}, "(ζ, ζ, 0)": {"ζ = 0": [0, 0, 0, 87, 87, 87, 87, 87, 96, 96, 96, 108, 108, 108, 108, 111, 111, 111, 129, 129, 129, 142, 142, 146, 146, 146, 152, 152, 152, 154, 154, 154, 161, 165, 165, 165, 196, 196, 196, "…", 540, 540, 568, 568, 568, 572, 572, 572, 667, 673], "ζ = 1/4*": [44, 47, 79, 82, 84, 85, 88, 89, 92, 93, 99, 103, 107, 109, 112, "…", 571, 571, 575, 688, 688], "ζ = 1/2": [75, 75, 78, 79, 81, 81, 83, 86, 95, 101, 103, 103, 108, 108, 114, 114, 114, 116, 117, 117, "…", 542, 542, 552, 552, 571, 571, 574, 574, 702, 702]}, "(ζ, ζ, ζ)": {"ζ = 0": [0, 0, 0, 87, 87, 87, 87, 87, 96, 96, 96, 108, 108, 108, 108, 111, 111, 111, 129, 129, 129, 142, 142, 146, 146, 146, 152, 152, 152, 154, 154, 154, 161, 165, 165, 165, 196, 196, 196, "…", 540, 540, 568, 568, 568, 572, 572, 572, 667, 673], "ζ = 1/4*": [56, 56, 85, 85, 86, 87, 91, 92, 92, 94, 94, 102, 107, 107, 111, 113, 113, 117, 120, 120, 123, 123, 127, "…", 555, 572, 572, 575, 575, 695, 695], "ζ = 1/2": [91, 91, 91, 91, 91, 91, 94, 94, 94, 94, 106, 106, 106, 106, 106, 106, 110, 110, 110, 110, 110, 110, 134, 134, 158, 158, 158, 158, 158, 158, 184, 184, 184, 184, 184, 184, 198, 198, 198, 198, 219, 219, 219, 219, 219, 219, 225, 225, 228, 228, 228, 228, 228, 228, 285, 285, 285, 285, 285, 285, 296, 296, 296, 296, 296, 296, 304, 304, 304, 304, 332, 332, 332, 332, 332, 332, "…", 366, 366, 366, 366, 366, 366, 412, 412, 412, 412, 412, 412, 540, 540, 540, 540, 540, 540, 574, 574, 574, 574, 713, 713]}}, "density_of_states": {"bin_width_cm-1": 40, "percent_of_modes": [0, 3, 16, 10, 8, 11, 10, 10, 10, 5, 4, 1, 0, 6, 4, 0, 0, 2]}, "mean_frequency_cm-1": 269, "mean_frequency_by_element_cm-1": {"Ba": 114, "Cu": 233, "Sc": 265, "O": 351}, "debye_temperature_of_the_mean_frequency_K": 516, "widest_gap_cm-1": 92, "branch_groups": [{"branches": 90, "range_cm-1": [0, 455], "kinetic_energy_percent": {"O": 48, "Ba": 27, "Cu": 19}}, {"branches": 10, "range_cm-1": [536, 575], "kinetic_energy_percent": {"O": 88, "Cu": 11}}, {"branches": 2, "range_cm-1": [667, 713], "kinetic_energy_percent": {"O": 92}}], "zero_point_energy_meV_per_atom": 50.0, "vibrational_free_energy_meV_per_atom": {"50 K": 50, "100 K": 48, "200 K": 35, "298 K": 14, "600 K": -90, "1000 K": -286}, "vibrational_entropy_J_per_K_mol_atoms": {"50 K": 1.7, "100 K": 6.6, "200 K": 16.7, "298 K": 24.6, "600 K": 40.5, "1000 K": 52.9}, "isochoric_heat_capacity_J_per_K_mol_atoms": {"50 K": 4.0, "100 K": 10.6, "200 K": 18.2, "298 K": 21.2, "600 K": 23.9, "1000 K": 24.5}, "isochoric_specific_heat_at_298_K_J_per_g_K": 0.388, "mean_on_site_force_constant_N_per_m": {"Ba": 117, "Cu": 257, "Sc": 198, "O": 134}, "rms_displacement_along_one_axis_at_298_K_Å": {"Ba": 0.075, "Cu": 0.067, "Sc": 0.066, "O": 0.086}, "rms_displacement_along_one_axis_at_0_K_Å": {"Ba": 0.034, "Cu": 0.038, "Sc": 0.04, "O": 0.06}}, "structure": {"cell": {"a": 7.938}, "sites": [["Ba", "8e", 0.25, 0.25, 0.25], ["Cu", "6b", 0, 0.5, 0.5], ["Sc", "2a", 0, 0, 0], ["O", "6c", 0.25, 0, 0.5], ["O", "12f", 0.2665, 0, 0]], "relaxed_in": "r²SCAN", "starting_structure": "a guess, made by putting other elements into another crystal's structure, and relaxing or resizing it with learned potentials"}, "ground_state": {"method": "r²SCAN", "program": "dft", "energy_above_hull_meV_per_atom": 0, "magnetic_order": "none"}, "notes_on_the_results": {"notes": ["The zone's boundary is listed only where a wave doubles the cell. The softest mode there has 69% of its kinetic energy on Ba, 14% on Cu and 14% on O, and moves the atoms mostly across the wavevector. O moves furthest.", "It's calculated as a metal, without LO–TO splitting, so if the real crystal has a gap, the top of each band of modes may be too low.", "The remaining notes are on the crystal's structure and ground state.", "By the formula's charges, there are holes on its Cu or its anions, which r²SCAN may spread too far. So the real crystal may have moments or a gap, as most other salts with such holes do in our calculations."]}, "run_times": {"this_property": ["r²SCAN single point (34 atoms, 128 k-points): 41 s on 4 vCPUs (AMD EPYC).", "r²SCAN single point, 29 runs: from 37 s (34 atoms, 128 k-points) to 3.6 min (68 atoms, 4×4×4 k-mesh) on 16 vCPUs (AMD EPYC), summing to 67 min.", "phonopy, phonon spectrum and thermal properties from given force constants (34 atoms): 2 s on 4 vCPUs (AMD EPYC).", "phonopy, phonon density of states from given force constants (34 atoms): 2 s on 4 vCPUs (AMD EPYC).", "phonopy, phonon dispersion from given force constants (34 atoms): 2 s on 4 vCPUs (AMD EPYC).", "Together these used 18 vCPU-hours."]}}